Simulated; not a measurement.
{"property": "ideal strength in uniaxial strain", "host": "PtAl2", "host_structure": "fluorite-type", "load": "uniaxial strain normal to (1 0 0)", "series": ["Ideal strengths of fluorite-type PtAl2", "The ideal strength of fluorite-type crystals in uniaxial strain normal to (1 0 0)"], "definition": "The crystal is stretched along z, the normal to (1 0 0), with that plane's lattice held, as in a film on a rigid substrate. Its atoms relax, and its planes may slide. The x axis is along [0 1 0]. The ideal strength is the first peak of the true stress against the engineering strain, along a path that keeps the cell's periodicity and the symmetry that the load leaves. It is an upper bound for a crystal with no defects, and real ones usually fail far below it.", "method": "r²SCAN, PBEsol and RPBE each relaxed the crystal and followed its own path, in VASP 6.6.1 (a patched build), in a cell of 3 atoms with 2,744 k-points and Methfessel–Paxton smearing of 0.2 eV. All values are from plane waves to 600 eV and the PAW datasets Pt_sv_GW and Al. Stresses were corrected for the basis's Pulay stress. An optimiser of ours relaxed whatever the load's symmetry leaves free, until what was left should change the stress by about 1% or 0.02 GPa, though a point, even the peak, can be some 6% high where the crystal is about to give way. A fall of under 2% or 0.12 GPa isn't counted as a peak. The peak is the highest calculated point, so its strain can be off by half a step, and its stress can be about 2% low. The runs had no spin, and at the highest stress a start from parallel moments found no lower state. r²SCAN's path was tested near its highest stress, and further back if it was unstable there. The test took the phonons by finite displacements (Phonopy), at the 8 wavevectors of a supercell of 24 atoms with 128 k-points, and long waves in every direction from the elastic constants under that stress. It misses instabilities at other wavevectors, and any that has healed by that strain. Wavevectors are in the conventional cell's reciprocal vectors. A long wave's stiffness isn't given where a phonon at Γ is imaginary. There is no spin–orbit coupling, zero-point motion or temperature.", "known_errors": "Values of this sort haven't been checked against measurements. In a sample of cases, a finer k-mesh with less smearing moved most peaks by under 1%, but several metals' by up to 7%. Where a curve pauses, the mesh can also decide whether that pause counts as the first peak, and so change the value severalfold. Single points in a second code, our DFT code, on the same structures gave most peak stresses within 2%, and all over 1 GPa within 6%. A metal's first slope is less certain than its peak. ", "peak_stress_GPa": {"r2SCAN": 32.2, "PBEsol": 31.4, "RPBE": 26.7}, "agreement": "The methods span 5.5 GPa, or 18% of their mean size.", "strain_at_the_peak_percent": {"r2SCAN": 48.0, "PBEsol": 45.0, "RPBE": 45.0}, "how_the_path_ends": {"r2SCAN, PBEsol and RPBE": "The stress passes through a smooth peak."}, "earlier_instability": "In r²SCAN the path becomes unstable at about 24.1% strain and 26.3 GPa, which is 82% of its highest stress, by a soft phonon at q = (0.5, 0.5, -0.5). Beyond that the crystal would leave this path. It may fail there, or turn into a less symmetric form that carries more, which wasn't followed.", "peak_stress_over_modulus_under_this_load_r2SCAN": 0.169, "unstrained_crystal": {"space_group": "Fm-3m (225)", "conventional_cell_to_which_the_indices_refer": {"r2SCAN": {"a_ang": 5.899}, "PBEsol": {"a_ang": 5.896}, "RPBE": {"a_ang": 5.977}}, "modulus_under_this_load_from_the_elastic_constants_r2SCAN_GPa": 191, "the_same_from_a_parabola_through_the_path's_first_three_points_r2SCAN_GPa": 190, "structure_r2SCAN": {"cell_ang": [[2.949, 2.949, 0.0], [0.0, 2.949, 2.949], [2.949, 0.0, 2.949]], "atoms_ang": ["Pt 0.000 0.000 0.000", "Al 1.475 1.475 1.475", "Al 4.424 4.424 4.424"]}}, "path_r2SCAN": {"columns": ["strain_percent", "stress_GPa", "energy_meV_per_atom", "volume_change_percent", "the_Al–Al_bond_that_stretches_most_ang"], "rows": ["0.0 | 0.0 | 0.0 | 0.0 | 2.949", "1.2 | 2.21 | 1.5 | 1.2 | 2.985", "3.0 | 5.24 | 8.7 | 3.0 | 3.038", "6.0 | 9.73 | 32.9 | 6.0 | 3.126", "9.0 | 13.6 | 70.4 | 9.0 | 3.215", "12.0 | 16.9 | 119.3 | 12.0 | 3.303", "15.0 | 19.7 | 178.1 | 15.0 | 3.392", "18.0 | 22.2 | 245.2 | 18.0 | 3.48", "21.0 | 24.5 | 320.1 | 21.0 | 3.569", "24.0 | 26.3 | 401.5 | 24.0 | 3.657", "27.0 | 27.8 | 488.1 | 27.0 | 3.746", "30.0 | 29.1 | 579.3 | 30.0 | 3.834", "33.0 | 30.2 | 674.4 | 33.0 | 3.923", "36.0 | 31.1 | 772.7 | 36.0 | 4.011", "39.0 | 31.6 | 873.3 | 39.0 | 4.1", "42.0 | 32.0 | 975.2 | 42.0 | 4.188", "45.0 | 32.2 | 1078.0 | 45.0 | 4.277", "48.0 | 32.2 | 1181.1 | 48.0 | 4.365", "51.0 | 32.0 | 1283.8 | 51.0 | 4.454", "54.0 | 31.6 | 1385.8 | 54.0 | 4.542", "57.0 | 31.1 | 1486.2 | 57.0 | 4.631"]}, "tests_of_stability_r2SCAN": {"columns": ["strain_percent", "lowest_phonon", "stiffness_of_the_softest_long_wave_GPa"], "rows": ["24.0 | 0.23 THz at q = (0.5, 0.5, -0.5) | 4.8", "27.0 | 1.34i THz at q = (0, 1, 0) | –", "30.0 | 2.38i THz at q = (0, 1, 0) | –", "33.0 | 3.06i THz at q = (0, 1, 0) | –", "36.0 | 3.58i THz at q = (0, 1, 0) | –"]}, "path_PBEsol_strain_percent_and_stress_GPa": "0.0 -0.01; 1.2 2.14; 3.0 5.09; 6.0 9.45; 9.0 13.2; 12.0 16.4; 15.0 19.1; 18.0 21.6; 21.0 23.8; 24.0 25.6; 27.0 27.1; 30.0 28.4; 33.0 29.5; 36.0 30.4; 39.0 30.9; 42.0 31.3; 45.0 31.4; 48.0 31.4; 51.0 31.2; 54.0 30.8; 57.0 30.4", "path_RPBE_strain_percent_and_stress_GPa": "0.0 0.01; 1.2 1.9; 3.0 4.5; 6.0 8.34; 9.0 11.6; 12.0 14.4; 15.0 16.8; 18.0 18.9; 21.0 20.8; 24.0 22.3; 27.0 23.5; 30.0 24.6; 33.0 25.4; 36.0 26.1; 39.0 26.5; 42.0 26.7; 45.0 26.7; 48.0 26.5; 51.0 26.2; 54.0 25.9", "at_the_highest_stress_r2SCAN": {"space_group": "I4/mmm (139)", "stresses_xx_yy_zz_yz_xz_xy_GPa_tension_positive": [14.7, 14.7, 32.2, 0.0, 0.0, 0.0], "bonds_in_the_cell_with_their_lengths_unstrained_and_here_ang": ["2 Al–Al: 2.95 to 4.37", "8 Pt–Al: 2.55 to 3.02", "4 Al–Al: 2.95 to 2.95"], "structure": {"cell_ang": [[2.949, 2.949, 0.0], [0.0, 2.949, 4.365], [2.949, 0.0, 4.365]], "atoms_ang": ["Pt 0.000 0.000 0.000", "Al 1.475 1.475 2.183", "Al 4.424 4.424 6.548"]}}, "run_times": ["r²SCAN relaxation of the crystal, in VASP (3 atoms): 270 s on 16 vCPUs (AMD EPYC).", "r²SCAN relaxations along the path, in VASP (3 atoms): 1,224 s on 16 vCPUs (AMD EPYC).", "r²SCAN single point at the peak, and a trial of moments, in VASP (3 atoms): 281 s on 16 vCPUs (AMD EPYC).", "r²SCAN phonons and stiffness of the unstrained crystal, in VASP (24 atoms): 1,418 s on 32 vCPUs (AMD EPYC).", "r²SCAN phonons and stiffness of the strained crystal, in VASP, 5 runs (24 atoms): 1,546 to 2,039 s each on 32 vCPUs (AMD EPYC, Intel Xeon).", "PBEsol relaxation of the crystal, in VASP (3 atoms): 20 s on 16 vCPUs (Intel Xeon).", "PBEsol relaxations along the path, in VASP (3 atoms): 475 s on 16 vCPUs (AMD EPYC).", "RPBE relaxation of the crystal, in VASP (3 atoms): 33 s on 16 vCPUs (AMD EPYC).", "RPBE relaxations along the path, in VASP (3 atoms): 465 s on 16 vCPUs (AMD EPYC)."]}